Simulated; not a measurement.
{"formula": "Ca2AsN3", "space_group": "Cmce", "property": "orbital make-up of the electronic states", "method": {"name": "r²SCAN, with Löwdin's projections of the states", "program": "our DFT code", "known_error": "In our tests on 61 crystals, our DFT code and VASP agreed within 0.05 eV on a centre and 1 point on a share nine times in ten, but another choice of orbitals often changes a share by 10 to 60% of itself, and typically moves a centre by 0.1 eV, or by 0.3 for an early metal's d and 0.7 for a metal's p."}, "notes": ["Our DFT code projects the states on free atoms' orbitals, made orthogonal by Löwdin's method, and our own script averages over energy, so counts and shares are approximate.", "A shell's centre is the mean energy of the middle 80% of its filled states, over all its element's atoms, and its marks are the means around their 10% and 90% points. Its count includes its share of the bonds, so a formally empty shell has one too.", "What a shell has below the lowest energy that is counted, as in the 2s bands of N, O and F, is left out, so its count can be short.", "Energies are from the valence-band top, and states are counted down to −12 eV, or −17 for As 4s. A shell may have gaps between its marks, so its centre is a mean and needn't be a level. Weight in a distant band can pull a mark far out, and the centre too.", "The shares of the highest filled and the lowest empty state are means over any states that are degenerate with them. Those within 0.3 eV can differ, since a flatter band nearby can outweigh that state.", "The rest of the states lies in shells that aren't named, such as most elements' outer s, or in no orbital, as between the atoms. Most metals' empty p shells aren't projected on, so their neighbours' counts and shares take in part of that weight.", "The empty d shell of Ca is projected on for the shares, and not for the counts.", "The d shell of Ca is wide enough to take in part of the neighbours' states, so its weight in the filled states can be too high.", "The remaining notes are on the crystal's structure and ground state.", "The gap in r²SCAN is typically 20 to 30% too narrow, by our tests."], "values": {"filled_shells": {"As 4s": {"electrons_per_atom": 0.7, "centre_eV": -11.27, "lower_mark_eV": -16.7, "upper_mark_eV": -5.8}, "As 4p": {"electrons_per_atom": 1.5, "centre_eV": -5.02, "lower_mark_eV": -8.3, "upper_mark_eV": -2.7}, "N 2p": {"electrons_per_atom": 4.5, "centre_eV": -2.21, "lower_mark_eV": -5.7, "upper_mark_eV": -0.7}}, "shares_within_0.3_eV_of_the_valence_band_top_percent": {"N 2p": 90, "Ca 3d": 7, "As 4p": 1, "the rest": 2}, "shares_within_0.3_eV_of_the_conduction_band_bottom_percent": {"Ca 3d": 67, "As 4p": 8, "N 2p": 7, "As 4s": 4, "the rest": 13}, "shares_of_the_highest_filled_state_percent": {"N 2p": 93, "Ca 3d": 4, "the rest": 2}, "shares_of_the_lowest_empty_state_percent": {"Ca 3d": 53, "As 4p": 14, "As 4s": 10, "N 2p": 2, "the rest": 20}}, "structure": {"cell": {"a": 5.425, "b": 10.649, "c": 11.412}, "sites": [["Ca", "8f", 0, 0.0419, 0.1443], ["Ca", "8f", 0, 0.1355, 0.5738], ["As", "8f", 0, 0.2464, 0.3387], ["N", "8e", 0.25, 0.3092, 0.25], ["N", "8f", 0, 0.0815, 0.3582], ["N", "8f", 0, 0.1558, 0.9646]], "relaxed_in": "r²SCAN", "starting_structure": "a guess, made by putting other elements into another crystal's structure, and relaxing or resizing it with learned potentials"}, "ground_state": {"method": "r²SCAN", "program": "our DFT code", "energy_above_hull_meV_per_atom": 0, "magnetic_order": "none"}, "run_times": {"this_property": ["Our DFT code, r²SCAN single point with density of states, 2 runs (24 atoms, 75 k-points, 720-point k-mesh for the density of states): 30 to 45 s each on 16 vCPUs (AMD EPYC).", "Of these, the runs added for the analysis of the shells (methods run: r²SCAN) used 8.0 vCPU-minutes.", "Of these, the runs added for the analysis of the band edges (methods run: r²SCAN) used 12 vCPU-minutes.", "A calculation may also rest on runs that weren't added for it."]}}